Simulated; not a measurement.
{"formula": "CeVOSe2", "space_group": "C2/m", "property": "plasma frequency and Fermi velocity", "method": {"name": "r²SCAN", "program": "The DFT code and BoltzTraP2 26.3.1", "known_error": "In our tests on 28 metals, its plasma frequencies missed the measured ones by 13% in the median and were mostly too high, most of all in the magnets Fe and FeSn, at 1.7 and 2.6 times the measured."}, "notes": ["BoltzTraP2 interpolated the bands from 787 irreducible k-points. The sums over the Fermi surface are at 300 K, without spin–orbit coupling. The plasma frequency is Drude's, unscreened. All electrons are taken to have one mean free path λ, which isn't calculated. Correlations that make electrons heavier are left out.", "These are the figures of the magnetic order that is given, and can change much with that order.", "Where Ce's 4f states lie at the Fermi level, their correlation can make the real velocity and plasma frequency far lower.", "The remaining notes are on the crystal's structure and ground state.", "r²SCAN leaves the 4f electron of trivalent Ce at the Fermi level, which can make an insulator a metal. A partly filled 4f shell has several states in r²SCAN, and a calculation can end in one that is up to 0.1 eV per atom above the lowest.", "Without a U, r²SCAN can turn an insulating sulfide or selenide with moments into a metal, as r²SCAN did GaV₄S₈ in our tests, though most such metals had no gap in HSE06 either.", "r²SCAN can give a metal moments that are too large, or that the real one lacks, and can choose the wrong order."], "structure": {"cell": {"a": 11.622, "b": 3.873, "c": 8.326, "beta": 90.63}, "sites": [["Ce", "4i", 0.231, 0, 0.3072], ["V", "2a", 0, 0, 0], ["V", "2d", 0, 0.5, 0.5], ["O", "4i", 0.329, 0, 0.5602], ["Se", "4i", 0.0484, 0, 0.6996], ["Se", "4i", 0.3581, 0, 0.9603]], "relaxed_in": "r²SCAN", "starting_structure": "a guess, made by putting other elements into another crystal's structure, and relaxing or resizing it with learned potentials"}, "values": {"plasma_frequency_eV": 0.75, "rms_fermi_velocity_1e5_m_per_s": 0.75, "resistivity_times_mean_free_path_1e-16_ohm_m2": 75.2, "lowest_plasma_frequency_eV": 0.5, "highest_plasma_frequency_eV": 0.87, "resistivity_times_mean_free_path_along_best_axis_1e-16_ohm_m2": 58.3, "resistivity_times_mean_free_path_along_worst_axis_1e-16_ohm_m2": 125, "spin_polarisation_of_current_percent": 70}, "ground_state": {"method": "r²SCAN", "program": "dft", "energy_above_hull_meV_per_atom": 0, "magnetic_order": "ferromagnetic"}, "notes_on_the_results": {"notes": ["The plasma frequency is 0.87 eV along b, 0.83 at 13° from the normal to the bc plane and 0.50 at 13° from c, with a root mean square of 0.75.", "The resistivity times λ is 58.3 × 10⁻¹⁶ Ω m² along b, 67.5 at 13° from the normal to the bc plane and 125 at 13° from c, with a harmonic mean of 75.2.", "The mean plasma frequency is 0.69 eV for the majority spin and 0.29 eV for the minority spin, which add in squares. In these sums the two spins have 0.71 and 0.01 states per eV and atom, with root-mean-square velocities of 0.70 and 2.07 × 10⁵ m/s. With one relaxation time, the current's spin polarisation is 70%, in favour of the majority spin."]}, "run_times": {"this_property": ["r²SCAN single point with band energies, 6 runs (10 atoms, 768 k-points, spin-polarised): from 38 s (bands at 295 k-points) to 1.9 min (bands at 393 k-points) on 16 vCPUs, summing to 7.9 min.", "BoltzTraP2, band interpolation and Boltzmann transport, 3 runs (10 atoms, 8 bands): from 5 s (112 irreducible k-points) to 6 s (295 irreducible k-points) on 4 vCPUs (AMD EPYC), summing to 16 s.", "Together these used 2.1 vCPU-hours."]}}